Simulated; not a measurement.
{"property": "how strain changes a point defect's energies", "host": "β-Si3N4", "formula": "Si3N4", "defect": "an interstitial O paired with an interstitial O", "symbol": "O_i–O_i", "method": "Plane-wave PAW DFT, in a supercell of 168 sites with one k-point away from Γ, Gaussian smearing of 0.01 eV and no symmetry, at 0 K and without vibrations, dispersion or spin–orbit coupling. Each charge starts from its own lowest site, structure and spin, which a search of many sites, rebonded shapes and random moves had found in r²SCAN and HSE06, without strain and with an older build. HSE06 relaxed the atoms to 0.005 eV/Å without strain, and to 0.01 at each strain of the series. DD-r²SCAN and r²SCAN each moved the atoms again, without strain. Each method has its own lattice and elastic constants, and its cutoff's middle is 510 eV in HSE06, 570 eV in DD-r²SCAN and 570 eV in r²SCAN. DD-r²SCAN is a dielectric-dependent global hybrid on r²SCAN, whose 24.8% of exact exchange is the inverse of r²SCAN's optical permittivity. Each relaxed cell was searched for lower electronic states, with an open shell's net spin held. A strained one starts from the unstrained structure and magnetic order, so another form may come lower under strain. Dipoles come from the stress less the perfect supercell's, averaged over the defect's own symmetry. Charged formation energies have Kumagai and Oba's correction, with r²SCAN's static permittivity and its slope in the strain. Their dipoles take the band edge's own slope, in place of the program's estimated offset.", "known_error": "Against measurements, and as a share of their mean size, HSE06 missed the volumes of 12 dopants in Si, Ge, GaAs and diamond by 20% on average, the pressure shifts of 16 levels in Si, Ge, GaAs and InP by 19%, and the traceless dipoles of 6 defects in Si and diamond by 26%, with every clear sign right. Most of those levels' shifts are largely the band's own. No other host was checked, and so no oxide or nitride.", "definitions": "Strain and stress are positive in tension. The conventional cell's a lies along x and its b in the plane of x and y, and tensors are listed as xx, yy, zz, yz, xz and xy. The elastic dipole is minus the formation energy's slope in the strain, with the atoms' chemical potentials fixed. The relaxation volume is that energy's slope in the pressure, where 1 Å³ is 6.24 meV/GPa. It's the crystal's change of volume at a fixed number of sites. An atom's listed neighbours are only its nearest, and may leave out bonds that are over about a tenth longer. A charged defect's values depend on where its electrons go, and have the Fermi level tied to the valence band's top unless they name the conduction band. Where a strain splits either edge, dipoles and slopes take its mean, while the series takes the highest valence state and the lowest conduction one. Under biaxial strain the crystal is a film on the named plane with a free face, and under uniaxial stress a bar along the named direction with free sides, both by linear elasticity. Slopes are for the printed orientation under each equivalent plane or direction. The series takes at each sign the one that lowers the energy most, as if the defect could turn. Each charge is oriented and turned by itself, so the difference of two charges' printed slopes needn't be a level's. The values hold only for the printed form and its copies under the host's symmetry. Any form on an unlike site or along an unlike bond wasn't strained, though it can lie close in energy and have slopes of the other sign.", "notes": ["By the search it can also take the charge -4, at which it wasn't strained.", "All the methods share a supercell and k-point that needn't have the host's symmetry. Where an unpaired electron has nearly equal orbitals to choose from, that can pick one or turn the dipole."], "host_crystal": {"space_group": "P6_3/m", "a_b_c_Å": {"HSE06": [7.598, 7.598, 2.903], "DD-r²SCAN": [7.566, 7.566, 2.892], "r²SCAN": [7.605, 7.605, 2.906]}, "volume_per_atom_Å3": {"HSE06": 10.36, "DD-r²SCAN": 10.24, "r²SCAN": 10.4}, "bulk_modulus_GPa": {"HSE06": 257, "DD-r²SCAN": 269, "r²SCAN": 254}, "elastic_constants_in_HSE06_GPa": {"C11": 439, "C12": 199, "C13": 116, "C33": 571, "C44": 109, "C66": 120}, "band_gap_eV": {"HSE06": 5.78, "DD-r²SCAN": 7.01, "r²SCAN": 4.99}, "gap_under_pressure_meV_per_GPa": {"HSE06": 13.8, "DD-r²SCAN": 14.1, "r²SCAN": 14.4}, "dipole_to_add_per_unit_charge_for_the_conduction_band_in_HSE06_eV": [-4.3, -4.3, 21.1, 0.0, 0.0, 0.0]}, "states": [{"charge": 0, "net_spin_μB": 0, "structure_in_HSE06": {"point_group_within_0.1_Å": "1", "in_words": "One O lies between the sites, with 2 Si at 1.60 to 1.70 Å. One O lies between the sites, with 1 Si at 1.57 Å and 1 Si at 1.82 Å. One N lies between the sites, with 1 N at 1.23 Å and 1 Si at 1.73 Å. A site of Si, which in the perfect crystal has 4 neighbours at a mean 1.73 Å, is empty, with 3 N at 1.86 to 1.96 Å from its middle. A site of N, which in the perfect crystal has 3 neighbours at a mean 1.73 Å, is empty, with 1 Si at 1.63 Å and 1 Si at 1.87 Å from its middle. In all, the count of empty sites is 2, and that of guests and atoms off their own sites 4. The host's other largest moves are N by 0.39 Å.", "nearest_atoms_Å": ["O 0.80 -0.29 1.30", "O -0.08 1.49 0.18", "N -0.05 -1.20 -0.59", "Si -0.58 0.42 -0.86", "N -0.54 -2.32 -0.70", "Si -0.42 -0.53 2.31", "Si 1.61 1.09 0.71", "N -2.24 0.30 -0.81", "N 0.27 0.39 -2.34"]}, "Bader_charges_and_volumes_in_HSE06": "O -1.63 e and 11.0 Å³; O -1.65 e and 14.0 Å³; N -0.68 e and 10.1 Å³; the perfect host's N -2.39 e and 15.7 Å³; the perfect host's Si +3.19 e and 3.2 Å³", "elastic_dipole_eV": {"HSE06": [21.6, 16.0, 24.0, -5.3, -0.9, 3.3], "DD-r²SCAN": [22.3, 16.3, 24.7, -5.6, -0.9, 3.7], "r²SCAN": [21.7, 15.6, 23.7, -5.3, -0.9, 3.4]}, "relaxation_volume_Å3": {"HSE06": 12.7, "DD-r²SCAN": 12.5, "r²SCAN": 12.8}, "slopes_of_the_formation_energy": {"meV_per_%_of_biaxial_strain": {"(0 0 1)": {"HSE06": -278, "DD-r²SCAN": -286, "r²SCAN": -278}}, "meV_per_%_of_strain_under_uniaxial_stress": {"[1 0 0]": {"HSE06": -120, "DD-r²SCAN": -125, "r²SCAN": -124}, "[1 1 0]": {"HSE06": -101, "DD-r²SCAN": -107, "r²SCAN": -101}, "[0 1 0]": {"HSE06": -20, "DD-r²SCAN": -15, "r²SCAN": -16}}}}, {"charge": -1, "net_spin_μB": 1, "structure_in_HSE06": {"point_group_within_0.04_Å": "1", "in_words": "One O lies between the sites, with 2 Si at 1.64 to 1.69 Å. One O lies between the sites, with 1 Si at 1.59 Å and 1 Si at 1.79 Å. One N lies between the sites, with 1 N at 1.36 Å and 1 Si at 1.71 Å. A site of Si, which in the perfect crystal has 4 neighbours at a mean 1.73 Å, is empty, with 3 N at 1.87 to 1.95 Å from its middle. A site of N, which in the perfect crystal has 3 neighbours at a mean 1.73 Å, is empty, with 2 Si at 1.69 to 1.73 Å from its middle. In all, the count of empty sites is 2, and that of guests and atoms off their own sites 4. The host's other largest moves are N by 0.32 Å. The largest moments, in μB, are 0.59 on N and 0.11 on N.", "nearest_atoms_Å": ["O 1.04 -0.29 1.24", "O 0.02 1.45 0.09", "N -0.56 -1.12 -0.08", "Si -0.48 0.35 -0.94", "N -0.66 -2.33 -0.69", "Si -0.39 -0.58 1.98", "N -2.16 0.40 -0.98", "Si 1.71 1.12 0.58", "N 0.38 0.27 -2.41", "N 2.07 2.07 -0.94"]}, "Bader_charges_and_volumes_in_HSE06": "O -1.63 e and 10.5 Å³; O -1.66 e and 14.1 Å³; N -0.99 e and 9.9 Å³", "elastic_dipole_eV": {"HSE06": [18.5, 20.0, 17.5, -10.3, 0.3, 4.4], "DD-r²SCAN": [19.2, 20.5, 18.4, -10.4, 0.5, 4.8], "r²SCAN": [18.9, 20.0, 17.6, -10.2, 0.4, 4.6]}, "relaxation_volume_Å3": {"HSE06": 11.7, "DD-r²SCAN": 11.6, "r²SCAN": 11.9}, "relaxation_volume_with_the_Fermi_level_at_the_conduction_band_Å3": {"HSE06": 9.5, "DD-r²SCAN": 9.3, "r²SCAN": 9.6}, "slopes_of_the_formation_energy": {"meV_per_%_of_biaxial_strain": {"(0 0 1)": {"HSE06": -313, "DD-r²SCAN": -324, "r²SCAN": -319}}, "meV_per_%_of_strain_under_uniaxial_stress": {"[1 0 0]": {"HSE06": -80, "DD-r²SCAN": -84, "r²SCAN": -85}, "[1 1 0]": {"HSE06": -150, "DD-r²SCAN": -157, "r²SCAN": -153}, "[0 1 0]": {"HSE06": -41, "DD-r²SCAN": -39, "r²SCAN": -39}}}}, {"charge": -2, "net_spin_μB": 0, "structure_in_HSE06": {"point_group_within_0.1_Å": "1", "in_words": "One O lies between the sites, with 2 Si at 1.67 to 1.68 Å and 1 Si at 1.99 Å. One O lies between the sites, with 1 Si at 1.60 Å and 1 Si at 1.75 Å. One N lies between the sites, with 1 N at 1.43 Å, 1 Si at 1.67 Å and 1 Si at 1.90 Å. A site of N, which in the perfect crystal has 3 neighbours at a mean 1.73 Å, is empty, with 3 Si at 1.68 to 1.75 Å from its middle. In all, the count of empty sites is 1, and that of guests and atoms off their own sites 4. The host's other largest moves are N by 0.35 Å.", "nearest_atoms_Å": ["O 0.98 -0.14 1.32", "O -0.12 1.30 -0.21", "N -0.43 -1.22 -0.21", "Si -0.63 0.13 -1.17", "N -0.81 -2.40 -0.93", "Si -0.54 -0.74 1.62", "Si 1.55 1.06 0.29", "Si 1.47 0.82 2.99", "N 1.91 1.98 -1.26"]}, "Bader_charges_and_volumes_in_HSE06": "O -1.69 e and 10.0 Å³; O -1.67 e and 14.2 Å³; N -1.50 e and 11.0 Å³", "elastic_dipole_eV": {"HSE06": [18.1, 20.0, 17.5, -11.8, -3.7, 6.1], "DD-r²SCAN": [18.6, 20.7, 18.2, -12.1, -4.0, 6.7], "r²SCAN": [18.7, 20.4, 17.9, -11.5, -3.7, 6.5]}, "relaxation_volume_Å3": {"HSE06": 11.6, "DD-r²SCAN": 11.4, "r²SCAN": 12.0}, "relaxation_volume_with_the_Fermi_level_at_the_conduction_band_Å3": {"HSE06": 7.2, "DD-r²SCAN": 6.9, "r²SCAN": 7.4}, "slopes_of_the_formation_energy": {"meV_per_%_of_biaxial_strain": {"(0 0 1)": {"HSE06": -310, "DD-r²SCAN": -320, "r²SCAN": -320}}, "meV_per_%_of_strain_under_uniaxial_stress": {"[1 0 0]": {"HSE06": -76, "DD-r²SCAN": -77, "r²SCAN": -80}, "[1 1 0]": {"HSE06": -171, "DD-r²SCAN": -182, "r²SCAN": -179}, "[0 1 0]": {"HSE06": -21, "DD-r²SCAN": -17, "r²SCAN": -19}}}}], "levels": [{"transition": "(0/-1)", "above_the_valence_band_eV": {"HSE06": 1.95, "DD-r²SCAN": 2.34, "r²SCAN": 1.33}, "growth_of_its_distance_from_the_valence_band_meV_per_GPa": {"HSE06": -7, "DD-r²SCAN": -6, "r²SCAN": -5}, "growth_of_its_distance_from_the_conduction_band_meV_per_GPa": {"HSE06": 20, "DD-r²SCAN": 20, "r²SCAN": 20}}, {"transition": "(-1/-2)", "above_the_valence_band_eV": {"HSE06": 2.48, "DD-r²SCAN": 3.15, "r²SCAN": 1.97}, "growth_of_its_distance_from_the_valence_band_meV_per_GPa": {"HSE06": -1, "DD-r²SCAN": -1, "r²SCAN": 1}, "growth_of_its_distance_from_the_conduction_band_meV_per_GPa": {"HSE06": 14, "DD-r²SCAN": 15, "r²SCAN": 14}}], "agreement_of_the_methods": "Each of the defect's volumes and slopes has 3 methods. Of the 20 that aren't close to zero, they agree on every sign, and their range is a median 5% of the largest size. They agree on the order of the charges' volumes.", "series_in_HSE06": {"hydrostatic_pressure": {"volume_change_%": [-1.5, 0.0, 1.5], "pressure_GPa": [3.96, 0.0, -3.74], "band_gap_eV": [5.837, 5.784, 5.731], "charge_0": {"change_in_formation_energy_meV": [302, 0, -309], "mean_distance_from_O_to_its_2_nearest_Si_Å": [1.649, 1.652, 1.656], "mean_distance_from_O_to_its_1_nearest_Si_Å": [1.574, 1.575, 1.576]}, "charge_-1": {"change_in_formation_energy_meV": [277, 0, -280], "mean_distance_from_O_to_its_2_nearest_Si_Å": [1.663, 1.664, 1.665], "mean_distance_from_O_to_its_1_nearest_Si_Å": [1.587, 1.588, 1.59]}, "charge_-2": {"change_in_formation_energy_meV": [274, 0, -279], "mean_distance_from_O_to_its_2_nearest_Si_Å": [1.673, 1.675, 1.677]}, "(0/-1)_above_the_valence_band_eV": [1.924, 1.949, 1.977], "(-1/-2)_above_the_valence_band_eV": [2.478, 2.482, 2.484]}, "biaxial_strain_on_(0 0 1)": {"strain_%": [-2.0, -1.0, 0.0, 1.0, 2.0], "stress_GPa": [-12.24, -6.02, 0.0, 5.8, 11.34], "volume_change_per_unit_strain": 1.59, "band_gap_eV": [5.433, 5.61, 5.784, 5.918, 5.763], "rise_of_the_valence_top_beyond_its_mean_slope_meV": [2, 1, 0, 1, 4], "charge_0": {"change_in_formation_energy_meV": [500, 265, 0, -288, -592], "mean_distance_from_O_to_its_2_nearest_Si_Å": [1.641, 1.647, 1.652, 1.659, 1.665], "mean_distance_from_O_to_its_1_nearest_Si_Å": [1.573, 1.574, 1.575, 1.576, 1.578]}, "charge_-1": {"change_in_formation_energy_meV": [603, 307, 0, -316, -640], "mean_distance_from_O_to_its_2_nearest_Si_Å": [1.651, 1.657, 1.664, 1.671, 1.678], "mean_distance_from_O_to_its_1_nearest_Si_Å": [1.589, 1.588, 1.588, 1.588, 1.588]}, "charge_-2": {"change_in_formation_energy_meV": [558, 294, 0, -318, -661], "mean_distance_from_O_to_its_2_nearest_Si_Å": [1.667, 1.671, 1.675, 1.68, 1.685]}, "(0/-1)_above_the_valence_band_eV": [2.052, 1.991, 1.949, 1.92, 1.9], "(-1/-2)_above_the_valence_band_eV": [2.437, 2.469, 2.482, 2.479, 2.461]}, "uniaxial_stress_along_[1 0 0]_unless_another_is_named": {"strain_%": [-1.0, 0.0, 1.0], "stress_GPa": [-3.38, 0.0, 3.43], "volume_change_per_unit_strain": 0.46, "band_gap_eV": [5.732, 5.784, 5.831], "charge_0": {"direction": ["[0 1 0]", null, "[1 0 0]"], "change_in_formation_energy_meV": [12, 0, -115], "mean_distance_from_O_to_its_2_nearest_Si_Å": [1.653, 1.652, 1.654], "mean_distance_from_O_to_its_1_nearest_Si_Å": [1.575, 1.575, 1.574]}, "charge_-1": {"direction": ["[0 1 0]", null, "[1 1 0]"], "change_in_formation_energy_meV": [35, 0, -153], "mean_distance_from_O_to_its_2_nearest_Si_Å": [1.664, 1.664, 1.668], "mean_distance_from_O_to_its_1_nearest_Si_Å": [1.588, 1.588, 1.589]}, "charge_-2": {"direction": ["[0 1 0]", null, "[1 1 0]"], "change_in_formation_energy_meV": [10, 0, -176], "mean_distance_from_O_to_its_2_nearest_Si_Å": [1.676, 1.675, 1.676]}, "(0/-1)_above_the_valence_band_eV": [1.972, 1.949, 1.911], "(-1/-2)_above_the_valence_band_eV": [2.458, 2.482, 2.459]}}, "run_times": ["HSE06 relaxation and search for lower states of the perfect supercell, in the DFT code (168 atoms): 25 s on one H200.", "HSE06 relaxation and search for lower states, in the DFT code (170 atoms): 31 s on one H100.", "HSE06 relaxations and searches for lower states under strain of the perfect supercell, in the DFT code, 4 runs (168 atoms): 36 to 72 s each on one H200.", "HSE06 relaxations and searches for lower states under strain, in the DFT code, 3 runs (170 atoms): 150 to 182 s each on one H100.", "HSE06 relaxation and search for lower states, in the DFT code, 2 runs (170 atoms): 25 s each on one H200.", "HSE06 relaxations and searches for lower states under strain of the perfect supercell, in the DFT code (168 atoms): 38 s on one H100.", "DD-r²SCAN relaxation and search for lower states of the perfect supercell, in the DFT code (168 atoms): 33 s on one H100.", "DD-r²SCAN relaxation and search for lower states, in the DFT code (170 atoms): 44 s on one H100.", "DD-r²SCAN relaxation and search for lower states, in the DFT code, 2 runs (170 atoms): 33 to 37 s each on one H200.", "r²SCAN relaxation and search for lower states of the perfect supercell, in the DFT code (168 atoms): 95 s on 8 vCPUs (AMD EPYC).", "r²SCAN relaxation and search for lower states, in the DFT code, 3 runs (170 atoms): 101 to 353 s each on 8 vCPUs (AMD EPYC, Intel Xeon)."]}